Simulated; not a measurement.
{"formula": "ZrNb4S8", "space_group": "P6_3/mmc", "property": "band gap", "method": {"name": "HSE06, without phonons or spin–orbit coupling, but for the values that name the coupling", "program": "dft", "known_error": "In our tests on 27 semiconductors to which it gave under 1 eV, HSE06 missed the measured gap by 0.2 eV on average."}, "notes": ["The change that spin–orbit coupling makes to the gap is from HSE06 made self-consistent with it."], "caution": "The crystal's structure or ground state is in some doubt; see the notes after the results.", "values": {"band_gap_eV": 0.23, "gap_type": "indirect", "valence_top_at": "Γ", "conduction_bottom_at": "M", "least_direct_gap_eV": 0.47, "least_direct_gap_at": "Γ", "band_gap_with_spin_orbit_eV": 0.23, "least_direct_gap_with_spin_orbit_eV": 0.45}, "structure": {"cell": {"a": 6.702, "c": 12.889}, "sites": [["Zr", "2a", 0, 0, 0], ["Nb", "2b", 0, 0, 0.25], ["Nb", "6h", 0.4943, 0.9886, 0.25], ["S", "4f", "1/3", "2/3", 0.1262], ["S", "12k", 0.1684, 0.3368, 0.6281]], "relaxed_in": "r²SCAN", "starting_structure": "a guess, made by putting other elements into another crystal's structure, and relaxing or resizing it with learned potentials"}, "ground_state": {"method": "r²SCAN", "program": "dft", "energy_above_hull_meV_per_atom": 0, "band_gap_eV": 0.0, "magnetic_order": "none"}, "notes_on_the_results": {"notes": ["The remaining notes are on the crystal's structure and ground state.", "The ground state's bands, in r²SCAN, touch or overlap only slightly, and that functional can close a real gap."]}, "run_times": {"this_property": ["HSE06 single point with band energies, 4 runs (26 atoms): from 30 s (18 k-points, bands at 2 k-points) to 62 s (48 k-points, bands at 3 k-points) on 16 vCPUs (AMD EPYC), summing to 3.0 min.", "HSE06 single point, 2 runs (26 atoms): 20 s (18 k-points) and 21 s (48 k-points) on 16 vCPUs (AMD EPYC).", "r²SCAN+SOC single point with band energies (26 atoms, 75 k-points, with a search for the band edges over many further k-points): 14 s on 16 vCPUs (AMD EPYC).", "HSE06+SOC single point with band energies, 2 runs (26 atoms, 18 k-points): 3.9 min (bands at 1 k-point) and 5.2 min (bands at 3 k-points) on 16 vCPUs (AMD EPYC).", "Together these used 3.5 vCPU-hours."]}}